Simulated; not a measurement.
{"material": "Pnma LaYO₃(110) on 6H SiC(0001)B", "family": "junctions of semiconductors and insulators", "design": {"substrate": "SiC 6H", "film": "LaYO3", "fit": 1}, "method": "One abrupt interface between two stoichiometric slabs in vacuum, at 0 K, with the film strained to the substrate. Indices are on the axes of each space group's standard setting. Each crystal was relaxed beforehand in r²SCAN+rVV10 in VASP. The learned potential PET-MAD ranked its faces and endings, and with D3 chose the arrangement, and but for magnetic metals and some other magnets set the film's thinning and inner displacements and each slab's far face, which DFT holds as they are. r²SCAN+rVV10 in our DFT code (PAW, 480 eV, dipole correction) relaxed up to 6 Å on each side of the interface, and the same atoms of each slab alone, for up to three pairs of endings. The values are those of the pair with the highest work of separation less the cost of its two cuts, which is the potential's less what the bare slabs gain in DFT. Band edges are those of the unstrained bulk crystals in HSE06, plus any spin–orbit shift from r²SCAN in VASP, lined up by the atoms' potentials in each slab's middle, and followed to the interface along any field there.", "check_against_measurements": {"summary": "The valence offsets were compared with published measurements on 103 pairs, whatever face was measured, and the conduction offsets on 40, many of them derived from measured gaps. They were 0.91 and 0.93 eV off (root mean square). Half of the valence offsets were within 0.38 eV, but 19 missed by over 1 eV, and the worst by 3.9 eV. Sorted afterwards, those with a face that is said to be made neutral by a partly filled plane, or with a warning of a field, did no better than predicting no change, and those with a gap of over 6 eV were about 1.2 eV off. The work and the dipole are unchecked. About a fifth of the library was added after this comparison: most of its magnets, ordered alloys and semimetals, every crystal of over 24 atoms, and those with Pr, Nd or a noble gas.", "properties": {"valence offset": {"bar": "missed, with a mean error in a change of 0.92 eV, against a bar of 0.35 and 1.76 for predicting no change", "least_change_taken_as_resolved": "0.95 eV"}, "conduction offset": {"bar": "missed, with a mean error in a change of 0.70 eV, against a bar of 0.35 and 1.42 for predicting no change", "least_change_taken_as_resolved": "0.95 eV"}}}, "warnings": ["Nothing tests how far the two crystals would react in time, or whether this interface could be grown. Other faces, endings or oxygen contents can give very different values."], "caution": "Some of these results are doubtful; see the notes after them.", "substrate": {"formula": "SiC", "space_group": "P6_3mc (6H)", "lattice_lengths_A": [3.074, 3.074, 15.086], "face": "(0001)B", "cells_in_the_ending": 4, "outer_planes_before_relaxing": "Si, C₄ at 1.9 Å, Si₄ at 2.5 Å", "on_the_relaxed_bare_face": "each element's outermost atom lies at a depth of 0.0 Å for Si and 0.9 Å for C", "hse06_gap_eV": 2.91, "r2scan_rvv10_gap_without_spin_orbit_coupling_eV": 2.36, "spin_orbit_coupling_included": false, "bare_ionisation_energy_eV": 5.86, "bare_electron_affinity_eV": 2.94}, "film": {"formula": "LaYO3", "space_group": "Pnma", "lattice_lengths_A": [6.075, 8.487, 5.868], "face": "(110)", "cells_in_the_ending": 1, "outer_planes_before_relaxing": "La, O₂ at 0.4 Å, O at 0.9 Å, Y₂ at 1.5 Å (the cut goes through a plane of LaO₃, and leaves it partly filled, with O₂)", "on_the_relaxed_bare_face": "each element's outermost atom lies at a depth of 0.0 Å for La, 0.1 Å for O and 1.2 Å for Y", "note": "The lattice lengths are the unstrained crystal's, and the bare levels the strained film's.", "hse06_gap_eV": 6.36, "r2scan_rvv10_gap_without_spin_orbit_coupling_eV": 4.99, "spin_orbit_coupling_included": true, "bare_ionisation_energy_eV": 5.42, "bare_electron_affinity_eV": -0.94}, "fit": "1 cell of LaYO₃(110) on 8 of SiC(0001)B, with [001] along [11-20], in 65.5 Å² and 224 atoms; the film is strained by +4.8% and +2.0% in the plane and −2.4% along its normal", "values": {"valence_offset_eV": -2.61, "conduction_offset_eV": 0.83, "work_of_separation_J_per_m2": 2.48, "shortest_distance_across_A": 1.61, "interface_dipole_eV": -3.05, "alignment": "straddling (type I), with the lower conduction edge in SiC and the higher valence edge in SiC"}, "standard_errors": {"valence_offset_eV": 0.05, "conduction_offset_eV": 0.05, "interface_dipole_eV": 0.05}, "definitions": {"valence_offset_eV": "The film's valence edge less the substrate's.", "conduction_offset_eV": "The film's conduction edge less the substrate's.", "work_of_separation_J_per_m2": "The energy to part the interface into two relaxed slabs, with the film still strained.", "shortest_distance_across_A": "The shortest distance between an atom of the substrate and one of the film.", "interface_dipole_eV": "How far joining raises the film's levels against the substrate's, from where a common vacuum level puts them.", "standard_errors": "Rough allowances for tied endings, a field in a slab, charge in r²SCAN's bands or a semimetal's gap on the k-mesh. They aren't statistical, and leave out the method's own error."}, "search": ["the learned potential PET-MAD, with D3's dispersion, relaxed 48 placings of 3 pairs of endings, and has a work of separation of 2.58 J/m² for this one", "SiC(0001)B is made neutral by a partly filled outer plane, and ends, before relaxing and in 4 cells of its face, in Si, C₄ at 1.9 Å, Si₄ at 2.5 Å", "LaYO₃ ends, before relaxing and in one cell of its face, in La, O₂ at 0.4 Å, O at 0.9 Å, Y₂ at 1.5 Å (the cut goes through a plane of LaO₃, and leaves it partly filled, with O₂)"], "other_endings": ["in the same DFT with SiC ending in another arrangement of the same planes, which ranks 0.16 J/m² behind: valence offset −2.65 eV, conduction offset +0.79 eV, dipole −3.02 eV and work of separation 2.48 J/m², with a bare ionisation energy of 5.78 eV for SiC and O–Si nearest across (its joined cell's furthest atom, of Si, moved 1.92 Å; less sure, for a field in a slab, states deep in a bare slab's gap, a rearranged joined cell and a rearranged bare slab)", "in the same DFT with SiC ending in C₃, Si₄ at 0.6 Å, C₄ at 2.5 Å, which ranks 0.77 J/m² behind: valence offset −1.09 eV, conduction offset +2.35 eV, dipole −3.04 eV and work of separation 1.92 J/m², with a bare ionisation energy of 7.37 eV for SiC and O–C nearest across (its joined cell's furthest atom, of O, moved 1.18 Å; less sure, for a field in a slab, next to no gap in the joined cell and states deep in a bare slab's gap)"], "bonding": "shortest distance across 1.61 Å (O–Si, the film's atom first); contacts within 1.17 times their covalent radii and 0.7 Å of both atoms' shortest: O–Si 4.6 per nm² at 1.61–1.66 Å, La–C 4.6 per nm² at 2.57–3.10 Å, Y–C 4.6 per nm² at 2.74–3.03 Å, La–Si 1.5 per nm² at 2.96 Å, Y–Si 1.5 per nm² at 3.23 Å", "structure": {"cell_A": [[6.149, 0.0, 0.0], [0.0, 10.65, 0.0], [0.0, 0.0, 56.0]], "symbols": "Si Si Si C C C C Si Si Si Si C C C C Si Si Si Si C C C C Si Si Si Si C C C C Si Si Si Si C C C C Si Si Si Si C C C C Si Si Si Si C C C C Si Si Si Si C C C C Si Si Si Si C C C C Si Si Si Si C C C C Si Si Si Si C C C C Si Si Si Si C C C C Si Si Si Si C C C C Si Si Si Si C C C C Si Si Si Si C C C C Si Si Si Si C C C C Si Si Si Si C C C C Si Si Si Si C C C C Si La O O O Y Y O O La O O La O O Y Y O O La O O La O O Y Y O O La O O La O O Y Y O O La O O La O O Y Y O O La O O La O O Y Y O O La O O La O O Y Y O O La O O La O O Y Y O O O La", "substrate_atoms": 144, "positions_from_the_learned_potential_A": [[1.49, 4.41, 7.36], [4.66, 4.41, 7.36], [0.0, 1.83, 7.36], [6.15, 0.0, 7.58], [4.63, 2.67, 7.61], [3.07, 10.63, 7.61], [1.52, 2.67, 7.61], [0.0, 0.0, 9.58], [4.59, 2.65, 9.47], [3.07, 0.03, 9.47], [1.56, 2.65, 9.47], [1.53, 4.44, 10.12], [3.07, 1.78, 10.14], [4.62, 4.44, 10.12], [0.0, 1.78, 10.12], [1.54, 4.44, 12.02], [3.07, 1.77, 12.02], [4.61, 4.44, 12.02], [-0.0, 1.77, 12.02], [4.61, 0.89, 12.65], [3.07, 3.55, 12.65], [1.54, 0.89, 12.65], [-0.0, 3.55, 12.65], [4.61, 0.89, 14.53], [3.07, 3.55, 14.53], [1.54, 0.89, 14.53], [-0.0, 3.55, 14.53], [0.0, 0.0, 15.16], [4.61, 2.66, 15.16], [3.07, -0.0, 15.16], [1.54, 2.66, 15.16], [0.0, 0.0, 17.05], [4.61, 2.66, 17.05], [3.07, -0.0, 17.05], [1.54, 2.66, 17.05], [4.61, 0.89, 17.68], [3.07, 3.55, 17.68], [1.54, 0.89, 17.68], [-0.0, 3.55, 17.68], [4.61, 0.89, 19.56], [3.07, 3.55, 19.56], [1.54, 0.89, 19.56], [-0.0, 3.55, 19.56], [1.54, 4.44, 20.19], [3.07, 1.77, 20.19], [4.61, 4.44, 20.19], [-0.0, 1.77, 20.19], [1.54, 4.44, 22.08], [3.07, 1.77, 22.08], [4.61, 4.44, 22.08], [-0.0, 1.77, 22.08], [0.0, 0.0, 22.7], [4.61, 2.66, 22.7], [3.07, -0.0, 22.7], [1.54, 2.66, 22.7], [6.14, 10.63, 24.61], [4.61, 2.64, 24.59], [3.06, 10.65, 24.61], [1.54, 2.67, 24.61], [1.54, 4.44, 25.32], [3.06, 1.77, 25.25], [4.61, 4.42, 25.15], [0.0, 1.76, 25.2], [1.55, 4.44, 27.3], [2.98, 1.72, 27.15], [4.63, 4.51, 26.99], [0.08, 1.72, 27.07], [4.62, 1.02, 27.86], [3.17, 3.53, 27.81], [1.51, 0.82, 27.81], [6.07, 3.5, 27.72], [4.66, 2.74, 28.74], [4.56, 9.74, 7.36], [1.58, 9.74, 7.36], [3.08, 7.16, 7.36], [3.07, 5.33, 7.58], [1.56, 8.0, 7.61], [6.15, 5.31, 7.61], [4.6, 8.0, 7.61], [3.07, 5.33, 9.58], [1.51, 7.97, 9.47], [6.15, 5.36, 9.47], [4.64, 7.97, 9.47], [4.61, 9.76, 10.12], [0.0, 7.1, 10.14], [1.54, 9.76, 10.12], [3.07, 7.1, 10.12], [4.61, 9.76, 12.02], [-0.0, 7.1, 12.02], [1.54, 9.76, 12.02], [3.07, 7.1, 12.02], [1.54, 6.21, 12.65], [-0.0, 8.87, 12.65], [4.61, 6.21, 12.65], [3.07, 8.87, 12.65], [1.54, 6.21, 14.53], [-0.0, 8.87, 14.53], [4.61, 6.21, 14.53], [3.07, 8.87, 14.53], [3.07, 5.32, 15.16], [1.54, 7.99, 15.16], [-0.0, 5.32, 15.16], [4.61, 7.99, 15.16], [3.07, 5.32, 17.05], [1.54, 7.99, 17.05], [-0.0, 5.32, 17.05], [4.61, 7.99, 17.05], [1.54, 6.21, 17.68], [-0.0, 8.87, 17.68], [4.61, 6.21, 17.68], [3.07, 8.87, 17.68], [1.54, 6.21, 19.56], [-0.0, 8.87, 19.56], [4.61, 6.21, 19.56], [3.07, 8.87, 19.56], [4.61, 9.76, 20.19], [-0.0, 7.1, 20.19], [1.54, 9.76, 20.19], [3.07, 7.1, 20.19], [4.61, 9.76, 22.08], [-0.0, 7.1, 22.08], [1.54, 9.76, 22.08], [3.07, 7.1, 22.08], [3.07, 5.32, 22.7], [1.54, 7.99, 22.7], [-0.0, 5.32, 22.7], [4.61, 7.99, 22.7], [3.07, 5.3, 24.57], [1.54, 8.01, 24.55], [0.01, 5.33, 24.59], [4.63, 8.02, 24.58], [4.58, 9.78, 25.3], [0.03, 7.12, 25.17], [1.53, 9.75, 25.24], [3.08, 7.09, 25.1], [4.58, 9.76, 27.28], [0.01, 7.18, 27.03], [1.49, 9.74, 27.15], [3.19, 7.05, 26.9], [1.6, 6.32, 27.79], [6.1, 8.89, 27.8], [4.67, 6.22, 27.55], [3.03, 8.75, 27.75], [2.36, 7.57, 29.04], [2.87, 4.88, 48.64], [3.93, 2.85, 48.4], [0.69, 4.56, 48.27], [2.1, 7.08, 48.02], [0.07, 6.53, 47.36], [2.97, 1.26, 47.33], [4.23, 5.31, 46.85], [5.22, 8.32, 46.5], [5.73, 3.21, 46.63], [1.93, 10.24, 46.24], [4.7, 1.0, 46.14], [2.98, 8.05, 46.11], [2.04, 2.7, 46.04], [1.02, 5.85, 45.59], [2.9, 4.65, 44.99], [6.05, 10.01, 45.21], [4.74, 3.5, 44.49], [3.68, 6.63, 44.15], [2.99, 1.13, 44.05], [0.98, 8.45, 43.88], [4.16, 9.74, 43.82], [6.02, 6.36, 43.63], [0.63, 0.87, 43.58], [1.66, 4.1, 43.27], [5.97, 2.87, 42.68], [2.9, 8.19, 42.68], [4.14, 1.63, 42.08], [5.16, 4.84, 41.77], [5.89, 10.08, 41.69], [1.71, 6.6, 41.52], [4.79, 7.97, 41.42], [2.82, 4.49, 41.26], [2.09, 9.73, 41.17], [1.06, 2.3, 40.86], [2.9, 1.06, 40.27], [5.98, 6.39, 40.26], [4.74, 10.48, 39.67], [3.71, 3.04, 39.36], [2.98, 8.28, 39.27], [1.01, 4.8, 39.1], [4.09, 6.17, 39.01], [6.06, 2.69, 38.85], [0.63, 7.93, 38.76], [1.66, 0.49, 38.45], [5.97, 9.91, 37.85], [2.9, 4.58, 37.85], [4.14, 8.68, 37.26], [5.16, 1.24, 36.95], [5.89, 6.47, 36.86], [1.71, 2.99, 36.69], [4.79, 4.37, 36.6], [2.82, 0.89, 36.43], [2.09, 6.12, 36.35], [1.06, 9.34, 36.04], [2.9, 8.1, 35.44], [5.98, 2.78, 35.44], [4.62, 6.76, 34.81], [3.7, 9.86, 34.11], [3.01, 4.66, 34.49], [1.16, 1.28, 34.26], [4.18, 2.53, 34.12], [0.03, 9.89, 33.76], [0.64, 4.38, 34.06], [1.59, 7.55, 33.67], [5.98, 6.27, 33.17], [3.05, 1.09, 32.8], [4.06, 5.11, 32.39], [5.34, 8.04, 31.88], [6.01, 2.96, 32.16], [1.7, 10.25, 31.85], [5.17, 0.6, 31.75], [3.01, 8.31, 32.04], [2.05, 2.68, 31.64], [0.76, 5.24, 31.26], [2.78, 4.48, 30.7], [0.37, 10.36, 30.09], [4.62, 3.17, 30.28], [3.31, 6.74, 30.11], [1.39, 8.29, 30.13], [5.68, 6.64, 29.9]], "relaxed_positions_A": [[1.49, 4.41, 7.36], [4.66, 4.41, 7.36], [0.0, 1.83, 7.36], [6.15, 0.0, 7.58], [4.63, 2.67, 7.61], [3.07, 10.63, 7.61], [1.52, 2.67, 7.61], [0.0, 0.0, 9.58], [4.59, 2.65, 9.47], [3.07, 0.03, 9.47], [1.56, 2.65, 9.47], [1.53, 4.44, 10.12], [3.07, 1.78, 10.14], [4.62, 4.44, 10.12], [0.0, 1.78, 10.12], [1.54, 4.44, 12.02], [3.07, 1.77, 12.02], [4.61, 4.44, 12.02], [0.0, 1.77, 12.02], [4.61, 0.89, 12.65], [3.07, 3.55, 12.65], [1.54, 0.89, 12.65], [0.0, 3.55, 12.65], [4.61, 0.89, 14.53], [3.07, 3.55, 14.53], [1.54, 0.89, 14.53], [0.0, 3.55, 14.53], [0.0, 0.0, 15.16], [4.61, 2.66, 15.16], [3.07, 0.0, 15.16], [1.54, 2.66, 15.16], [0.0, 0.0, 17.05], [4.61, 2.66, 17.05], [3.07, 0.0, 17.05], [1.54, 2.66, 17.05], [4.61, 0.89, 17.68], [3.07, 3.55, 17.68], [1.54, 0.89, 17.68], [0.0, 3.55, 17.68], [4.61, 0.89, 19.56], [3.07, 3.55, 19.56], [1.54, 0.89, 19.56], [0.0, 3.55, 19.56], [1.54, 4.44, 20.19], [3.07, 1.77, 20.19], [4.61, 4.44, 20.19], [0.0, 1.77, 20.19], [1.54, 4.44, 22.08], [3.07, 1.77, 22.08], [4.61, 4.44, 22.08], [0.0, 1.77, 22.08], [0.0, 0.0, 22.7], [4.61, 2.66, 22.7], [3.07, 0.0, 22.7], [1.54, 2.66, 22.7], [6.14, 10.64, 24.61], [4.61, 2.64, 24.59], [3.06, 10.65, 24.62], [1.54, 2.67, 24.62], [1.54, 4.44, 25.33], [3.06, 1.77, 25.25], [4.61, 4.42, 25.16], [0.0, 1.76, 25.21], [1.56, 4.44, 27.31], [2.98, 1.72, 27.16], [4.64, 4.5, 27.0], [0.07, 1.71, 27.08], [4.62, 1.01, 27.87], [3.17, 3.53, 27.82], [1.51, 0.83, 27.82], [6.08, 3.5, 27.74], [4.66, 2.74, 28.74], [4.56, 9.74, 7.36], [1.58, 9.74, 7.36], [3.08, 7.16, 7.36], [3.07, 5.33, 7.58], [1.56, 8.0, 7.61], [6.15, 5.31, 7.61], [4.6, 8.0, 7.61], [3.07, 5.33, 9.58], [1.51, 7.97, 9.47], [6.15, 5.36, 9.47], [4.64, 7.97, 9.47], [4.61, 9.76, 10.12], [0.0, 7.1, 10.14], [1.54, 9.76, 10.12], [3.07, 7.1, 10.12], [4.61, 9.76, 12.02], [0.0, 7.1, 12.02], [1.54, 9.76, 12.02], [3.07, 7.1, 12.02], [1.54, 6.21, 12.65], [0.0, 8.87, 12.65], [4.61, 6.21, 12.65], [3.07, 8.87, 12.65], [1.54, 6.21, 14.53], [0.0, 8.87, 14.53], [4.61, 6.21, 14.53], [3.07, 8.87, 14.53], [3.07, 5.32, 15.16], [1.54, 7.99, 15.16], [0.0, 5.32, 15.16], [4.61, 7.99, 15.16], [3.07, 5.32, 17.05], [1.54, 7.99, 17.05], [0.0, 5.32, 17.05], [4.61, 7.99, 17.05], [1.54, 6.21, 17.68], [0.0, 8.87, 17.68], [4.61, 6.21, 17.68], [3.07, 8.87, 17.68], [1.54, 6.21, 19.56], [0.0, 8.87, 19.56], [4.61, 6.21, 19.56], [3.07, 8.87, 19.56], [4.61, 9.76, 20.19], [0.0, 7.1, 20.19], [1.54, 9.76, 20.19], [3.07, 7.1, 20.19], [4.61, 9.76, 22.08], [0.0, 7.1, 22.08], [1.54, 9.76, 22.08], [3.07, 7.1, 22.08], [3.07, 5.32, 22.7], [1.54, 7.99, 22.7], [0.0, 5.32, 22.7], [4.61, 7.99, 22.7], [3.07, 5.3, 24.57], [1.54, 8.01, 24.56], [0.02, 5.33, 24.6], [4.63, 8.02, 24.58], [4.58, 9.78, 25.31], [0.03, 7.12, 25.17], [1.53, 9.75, 25.25], [3.08, 7.1, 25.11], [4.58, 9.76, 27.29], [0.01, 7.18, 27.03], [1.49, 9.74, 27.17], [3.19, 7.05, 26.92], [1.6, 6.32, 27.8], [6.1, 8.88, 27.82], [4.68, 6.21, 27.57], [3.03, 8.76, 27.77], [2.36, 7.57, 29.05], [2.88, 4.88, 48.64], [3.94, 2.85, 48.4], [0.7, 4.56, 48.27], [2.11, 7.08, 48.02], [0.08, 6.53, 47.36], [2.98, 1.25, 47.33], [4.24, 5.31, 46.85], [5.24, 8.32, 46.5], [5.74, 3.21, 46.63], [1.94, 10.23, 46.24], [4.71, 1.0, 46.14], [2.99, 8.04, 46.11], [2.06, 2.7, 46.04], [1.03, 5.85, 45.58], [2.91, 4.65, 44.99], [6.06, 10.0, 45.21], [4.75, 3.5, 44.49], [3.69, 6.63, 44.15], [3.0, 1.12, 44.05], [0.99, 8.45, 43.88], [4.17, 9.74, 43.82], [6.04, 6.36, 43.63], [0.65, 0.87, 43.58], [1.67, 4.1, 43.27], [5.99, 2.86, 42.68], [2.91, 8.19, 42.67], [4.15, 1.63, 42.08], [5.18, 4.84, 41.77], [5.9, 10.08, 41.69], [1.72, 6.6, 41.52], [4.8, 7.97, 41.42], [2.83, 4.49, 41.26], [2.1, 9.73, 41.17], [1.08, 2.3, 40.86], [2.91, 1.06, 40.26], [5.99, 6.38, 40.26], [4.75, 10.48, 39.67], [3.72, 3.04, 39.36], [2.99, 8.28, 39.27], [1.02, 4.8, 39.1], [4.1, 6.17, 39.01], [6.07, 2.69, 38.85], [0.65, 7.92, 38.76], [1.67, 0.49, 38.45], [5.99, 9.91, 37.85], [2.91, 4.58, 37.85], [4.15, 8.67, 37.26], [5.18, 1.24, 36.95], [5.9, 6.47, 36.86], [1.72, 2.99, 36.69], [4.8, 4.36, 36.6], [2.83, 0.88, 36.43], [2.1, 6.12, 36.35], [1.08, 9.34, 36.04], [2.91, 8.1, 35.44], [5.99, 2.78, 35.44], [4.65, 6.8, 34.81], [3.71, 9.88, 34.16], [3.0, 4.65, 34.44], [1.17, 1.29, 34.26], [4.2, 2.54, 34.14], [0.04, 9.89, 33.76], [0.63, 4.4, 34.09], [1.63, 7.51, 33.68], [6.0, 6.28, 33.16], [3.08, 1.09, 32.79], [4.07, 5.16, 32.38], [5.36, 8.1, 31.89], [6.04, 2.96, 32.16], [1.71, 10.26, 31.86], [5.17, 0.59, 31.8], [3.03, 8.29, 32.04], [2.1, 2.74, 31.73], [0.78, 5.23, 31.28], [2.79, 4.48, 30.67], [0.33, 10.29, 30.14], [4.63, 3.16, 30.29], [3.32, 6.75, 30.12], [1.39, 8.27, 30.16], [5.69, 6.62, 29.9]], "largest_force_eV_per_A": 0.062}, "notes_on_the_results": {"warnings": ["Alone, the slab of SiC carries a field, by which its bare levels were moved 0.40 eV.", "Alone, the slab of SiC has states deep in its gap, as a face that isn't fully reconstructed does. Its bare levels, the dipole and the work may therefore be far from a real surface's, and so may the line-up where the crystals hardly bond.", "The slab of LaYO₃ carries a field, by which its levels are put 0.32 eV lower at the interface than in its middle. The values are less sure for that.", "In the slab of LaYO₃, the elements' potentials have shifted from the bulk's by amounts that differ by 0.32 eV, and their mean places its edges.", "LaYO₃'s bare levels, and so the dipole, are those of its partly filled plane, and may be far from a real surface's. So may the line-up, where the crystals hardly bond.", "The joined cell has rearranged, moving an atom of Si in SiC by 1.9 Å, and another search could end elsewhere.", "Alone, the slab of SiC has rearranged, moving an atom of Si by 2.0 Å, much as in the joined cell. Its bare levels are that slab's, and the work is measured against it."]}, "run_times": ["structure search with the learned potential PET-MAD and D3 (224 atoms): 968 s on 16 vCPUs (AMD EPYC).", "r²SCAN+rVV10 potentials and edges of a bulk crystal in our DFT code, 2 runs (12 to 20 atoms): 8 to 10 s each on 16 vCPUs (AMD EPYC).", "HSE06 band edges of a bulk crystal in our DFT code (12 atoms): 13 s on 16 vCPUs (Intel Xeon).", "HSE06 band edges of a bulk crystal in our DFT code (20 atoms): 29 s on 60 vCPUs (AMD EPYC).", "r²SCAN+rVV10 relaxation of a slab in our DFT code, 8 runs (80 to 224 atoms): 126 to 2,005 s each on 16 vCPUs (AMD EPYC, Intel Xeon).", "r²SCAN+rVV10 single point of a slab in our DFT code, 7 runs (80 to 224 atoms): 41 to 860 s each on 16 vCPUs (AMD EPYC)."]}